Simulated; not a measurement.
{"material": "P4/mbm Hf₃Ge₂(110) on Fm-3m CaF₂(111)", "family": "metals on semiconductors and insulators", "design": {"substrate": "CaF2", "film": "Hf3Ge2", "fit": 1}, "method": "One abrupt interface between two stoichiometric slabs in vacuum, at 0 K, with the film strained to the substrate. Indices are on the axes of each space group's standard setting. Each crystal was relaxed beforehand in r²SCAN+rVV10 in VASP. The learned potential PET-MAD ranked its faces and endings, and with D3 chose the arrangement, and but for magnetic metals and some other magnets set the film's thinning and inner displacements and each slab's far face, which DFT holds as they are. r²SCAN+rVV10 in our DFT code (PAW, 480 eV, dipole correction) relaxed up to 6 Å on each side of the interface, and the same atoms of each slab alone, for up to three pairs of endings. The values are those of the pair with the highest work of separation less the cost of its two cuts, which is the potential's less what the bare slabs gain in DFT. Band edges are those of the unstrained bulk crystals in HSE06, plus any spin–orbit shift from r²SCAN in VASP, lined up by the atoms' potentials in each slab's middle, and followed to the interface along any field there.", "check_against_measurements": {"summary": "The barriers were compared with published measurements on 249 pairs, whatever face was measured and with a pair's two barriers related by its measured gap, and were 0.45 eV off for electrons and 0.53 for holes (root mean square), with the largest misses on wide gaps. Their differences between two substrates under one metal beat predicting none, though for electrons only narrowly without the gaps of over 5 eV, but those between two metals on one substrate didn't: they were 0.44 eV off against 0.38, though 70% of those measured at 0.2 eV or more had the right sign. The works were compared with those of 62 pairs, mostly from liquid drops on ceramics or glass and then raised by 28% (the median by which the solid metals' calculated surface energies exceed their liquids' measured surface tensions), and were 0.76 J/m² too high on average, most of all on nitrides, SiC and diamond, and their differences were worse than predicting none (1.04 against 0.54 J/m²). The dipole is unchecked. Where two metals' barriers were calculated to differ by 0.65 eV or more, the measured difference was typically a third of that, so a ranking of metals is the calculation's, and may not hold in real contacts. The 25 electron barriers that were calculated at 0.6 eV or less, with 1.5 eV or more for holes, were 0.5 eV too low on average. About a fifth of the library was added after this comparison: most of its magnets, ordered alloys and semimetals, every crystal of over 24 atoms, and those with Pr, Nd or a noble gas. Eleven electron barriers with those metals, seven of them Cr's, were then 0.77 eV off, or 0.43 without Cr on BN, which was 2.2 eV too low. Three more were stopped unfinished.", "properties": {"electron barrier": {"bar": "missed, with an error in a change of substrate of 0.63 eV, against a bar of 0.40 and 1.31 for predicting no change", "least_change_taken_as_resolved": "0.65 eV"}, "hole barrier": {"bar": "missed, with an error in a change of substrate of 0.80 eV, against a bar of 0.40 and 1.71 for predicting no change", "least_change_taken_as_resolved": "0.8 eV"}}, "failed": {"a barrier's change between two metals on one substrate": "an error of 0.44 eV, against a bar of 0.40 and 0.38 for predicting no change", "work of separation": "an error in a change of 1.04 J/m², against a bar of 0.45 and 0.54 for predicting no change"}}, "known_limit": "Against measurements of liquid metals on crystals with a gap, this method's works of separation did worse than predicting no change. They are those of ideal, clean faces, and can be many times the measured ones, above all on diamond, SiC and nitrides. Our DFT code often warns that a k-mesh, which is shifted off Γ, lacks the crystal's symmetry. For 107 bulk crystals with that warning, the HSE06 gaps were within 0.1 eV of VASP's. Its effect on the slabs is untested.", "warnings": ["Nothing tests how far the two crystals would react in time, or whether this interface could be grown. Other faces, endings or oxygen contents can give very different values."], "caution": "Some of these results are doubtful; see the notes after them.", "substrate": {"formula": "CaF2", "space_group": "Fm-3m", "lattice_lengths_A": [5.427, 5.427, 5.427], "face": "(111)", "cells_in_the_ending": 1, "outer_planes_before_relaxing": "F, Ca at 0.8 Å, F at 1.6 Å", "on_the_relaxed_bare_face": "each element's outermost atom lies at a depth of 0.0 Å for F and 0.8 Å for Ca", "hse06_gap_eV": 9.49, "r2scan_rvv10_gap_without_spin_orbit_coupling_eV": 7.94, "spin_orbit_coupling_included": false, "bare_ionisation_energy_eV": 9.67, "bare_electron_affinity_eV": 0.18}, "film": {"formula": "Hf3Ge2", "space_group": "P4/mbm", "lattice_lengths_A": [7.088, 7.088, 3.684], "face": "(110)", "cells_in_the_ending": 1, "outer_planes_before_relaxing": "Ge, Hf at 0.4 Å, Hf₂ at 1.2 Å, Hf at 2.0 Å", "on_the_relaxed_bare_face": "each element's outermost atom lies at a depth of 0.0 Å for Ge and 0.5 Å for Hf", "note": "The lattice lengths are the unstrained crystal's, and the bare levels the strained film's.", "bare_work_function_eV": 4.46}, "fit": "2 cells of Hf₃Ge₂(110) on 6 of CaF₂(111), with [001] along [10-1], in 76.5 Å² and 168 atoms; the film is strained by +4.2% and −0.5% in the plane and −1.0% along its normal", "values": {"electron_barrier_eV": 2.23, "hole_barrier_eV": 7.26, "work_of_separation_J_per_m2": 1.01, "shortest_distance_across_A": 2.14, "interface_dipole_eV": 2.05}, "standard_errors": {}, "definitions": {"electron_barrier_eV": "The substrate's conduction edge less the Fermi level.", "hole_barrier_eV": "The Fermi level less the substrate's valence edge.", "work_of_separation_J_per_m2": "The energy to part the interface into two relaxed slabs, with the film still strained.", "shortest_distance_across_A": "The shortest distance between an atom of the substrate and one of the film.", "interface_dipole_eV": "How far joining raises the film's levels against the substrate's, from where a common vacuum level puts them."}, "search": ["the learned potential PET-MAD, with D3's dispersion, relaxed 32 placings of 3 pairs of endings, and has a work of separation of 1.26 J/m² for this one", "CaF₂ ends, before relaxing and in one cell of its face, in F, Ca at 0.8 Å, F at 1.6 Å", "Hf₃Ge₂ ends, before relaxing and in one cell of its face, in Ge, Hf at 0.4 Å, Hf₂ at 1.2 Å, Hf at 2.0 Å"], "other_endings": ["in the same DFT with Hf₃Ge₂ ending in Hf₂Ge₂, Ge at 1.3 Å, Hf at 1.7 Å, Hf₂ at 2.5 Å, which ranks 0.09 J/m² behind: electron barrier 2.61 eV, hole barrier 6.88 eV, dipole +1.48 eV and work of separation 0.92 J/m², with a bare work function of 4.27 eV for Hf₃Ge₂ and Hf–F nearest across (its joined cell's furthest atom, of F, moved 0.69 Å)", "in the same DFT with Hf₃Ge₂ ending in HfGe, Ge at 1.3 Å, Hf at 1.7 Å, Hf₂ at 2.5 Å (the cut goes through a plane of Hf₂Ge₂, and leaves it partly filled, with HfGe), which ranks 0.27 J/m² behind: electron barrier 2.95 eV, hole barrier 6.54 eV, dipole +1.15 eV and work of separation 0.66 J/m², with a bare work function of 4.28 eV for Hf₃Ge₂ and Hf–F nearest across (its joined cell's furthest atom, of F, moved 0.85 Å)"], "bonding": "shortest distance across 2.14 Å (Hf–F, the film's atom first); contacts within 1.17 times their covalent radii and 0.7 Å of both atoms' shortest: Hf–F 10.5 per nm² at 2.14–2.52 Å, Ge–Ca 5.2 per nm² at 2.95–3.19 Å", "structure": {"cell_A": [[3.837, 0.0, 0.0], [0.0, 19.94, 0.0], [0.0, 0.0, 46.08]], "symbols": "F Ca F F Ca F F Ca F F Ca F F Ca F F Ca F F Ca F F Ca F F Ca F F Ca F F Ca F F Ca F F Ca F F Ca F F Ca F F Ca F F Ca F F Ca F F Ca F F Ca F F Ca F F Ca F F Ca F F Ca F F Ca F F Ca F F Ca F F Ca F F Ca F F Ca F F Ca F F Ca F F Ca F F Ca F F Ca F F Ca F Hf Hf Ge Ge Ge Hf Hf Hf Hf Ge Hf Hf Ge Ge Ge Hf Hf Hf Hf Ge Hf Hf Ge Ge Ge Hf Hf Hf Hf Ge Hf Hf Ge Ge Ge Hf Hf Hf Hf Ge Hf Hf Ge Ge Ge Hf Hf Hf Hf Ge Hf Hf Ge Ge Ge Hf Hf Hf Hf Ge", "substrate_atoms": 108, "positions_from_the_learned_potential_A": [[0.0, 0.0, 6.81], [1.92, 1.11, 7.62], [0.0, 2.22, 8.41], [1.92, 1.11, 9.95], [3.83, 2.21, 10.74], [0.0, 19.94, 11.52], [0.0, 2.22, 13.1], [0.0, 0.0, 13.88], [1.92, 1.11, 14.66], [0.0, 0.0, 16.23], [1.92, 1.11, 17.01], [0.0, 2.22, 17.79], [1.86, 1.12, 19.41], [3.77, 2.24, 20.09], [3.73, 0.04, 20.92], [3.7, 2.29, 22.6], [3.61, 0.0, 23.13], [1.69, 0.83, 24.16], [1.92, 3.33, 6.81], [0.0, 4.43, 7.62], [1.92, 5.54, 8.41], [0.0, 4.43, 9.95], [1.92, 5.54, 10.74], [1.92, 3.32, 11.52], [1.92, 5.54, 13.1], [1.92, 3.32, 13.88], [0.0, 4.43, 14.66], [1.92, 3.32, 16.23], [3.84, 4.43, 17.01], [1.92, 5.54, 17.79], [3.81, 4.43, 19.43], [1.91, 5.53, 20.14], [1.84, 3.31, 21.05], [1.93, 5.47, 22.64], [1.79, 3.27, 23.38], [3.77, 2.12, 25.14], [0.0, 6.65, 6.81], [1.92, 7.75, 7.62], [0.0, 8.86, 8.41], [1.92, 7.75, 9.95], [3.83, 8.86, 10.74], [0.0, 6.64, 11.52], [0.0, 8.86, 13.1], [3.84, 6.65, 13.88], [1.92, 7.75, 14.66], [3.84, 6.65, 16.23], [1.92, 7.75, 17.01], [0.0, 8.86, 17.79], [1.96, 7.74, 19.43], [0.06, 8.85, 20.07], [0.01, 6.62, 21.04], [0.19, 8.85, 22.46], [0.15, 6.74, 23.35], [2.17, 7.96, 24.22], [1.92, 9.97, 6.81], [0.0, 11.08, 7.62], [1.92, 12.19, 8.41], [0.0, 11.08, 9.95], [1.92, 12.18, 10.74], [1.92, 9.97, 11.52], [1.92, 12.19, 13.1], [1.92, 9.97, 13.88], [0.0, 11.08, 14.66], [1.92, 9.97, 16.23], [3.84, 11.08, 17.01], [1.92, 12.19, 17.79], [0.06, 11.09, 19.41], [1.98, 12.21, 20.09], [2.03, 10.0, 20.93], [2.07, 12.26, 22.6], [2.13, 9.97, 23.14], [0.21, 10.81, 24.16], [0.0, 13.3, 6.81], [1.92, 14.4, 7.62], [0.0, 15.51, 8.41], [1.92, 14.4, 9.95], [3.83, 15.51, 10.74], [0.0, 13.29, 11.52], [0.0, 15.51, 13.1], [3.84, 13.29, 13.88], [1.92, 14.4, 14.66], [3.84, 13.29, 16.23], [1.92, 14.4, 17.01], [0.0, 15.51, 17.79], [1.95, 14.4, 19.43], [0.01, 15.49, 20.14], [0.09, 13.28, 21.05], [3.83, 15.44, 22.65], [0.14, 13.24, 23.38], [1.95, 12.11, 25.14], [1.92, 16.62, 6.81], [0.0, 17.72, 7.62], [1.92, 18.83, 8.41], [0.0, 17.72, 9.95], [1.92, 18.83, 10.74], [1.92, 16.61, 11.52], [1.92, 18.83, 13.1], [1.92, 16.62, 13.88], [0.0, 17.72, 14.66], [1.92, 16.62, 16.23], [3.84, 17.72, 17.01], [1.92, 18.83, 17.79], [3.8, 17.7, 19.43], [1.86, 18.82, 20.07], [1.91, 16.59, 21.04], [1.72, 18.82, 22.45], [1.76, 16.72, 23.36], [3.58, 17.93, 24.22], [0.95, 18.61, 38.99], [0.95, 2.34, 38.99], [2.87, 16.75, 39.27], [2.87, 14.17, 39.27], [2.87, 0.51, 38.13], [0.95, 15.46, 37.66], [2.87, 2.99, 36.73], [2.87, 17.97, 36.73], [0.95, 0.51, 36.02], [2.87, 15.46, 35.59], [0.96, 13.75, 34.28], [0.95, 17.17, 34.28], [2.87, 1.8, 34.28], [2.87, 19.15, 34.27], [2.87, 15.46, 32.98], [0.95, 0.51, 32.57], [2.87, 17.95, 31.79], [2.87, 3.0, 31.79], [0.95, 15.46, 31.02], [2.9, 0.5, 30.64], [1.03, 18.72, 29.32], [1.0, 2.21, 29.33], [2.93, 16.8, 29.25], [2.85, 14.17, 29.35], [3.01, 0.43, 28.08], [0.99, 15.46, 27.66], [3.0, 2.98, 26.92], [3.15, 17.96, 26.58], [1.14, 0.57, 26.27], [2.93, 15.29, 25.71], [0.95, 8.64, 38.99], [0.95, 12.31, 38.99], [2.87, 6.78, 39.27], [2.87, 4.2, 39.27], [2.87, 10.48, 38.13], [0.95, 5.49, 37.66], [2.87, 12.96, 36.73], [2.87, 8.0, 36.73], [0.95, 10.48, 36.02], [2.87, 5.49, 35.59], [0.96, 3.78, 34.28], [0.95, 7.2, 34.28], [2.87, 11.77, 34.28], [2.87, 9.18, 34.27], [2.87, 5.49, 32.98], [0.95, 10.48, 32.57], [2.87, 7.98, 31.79], [2.87, 12.97, 31.79], [0.95, 5.49, 31.02], [2.84, 10.47, 30.64], [0.88, 8.75, 29.32], [0.9, 12.18, 29.33], [2.81, 6.83, 29.25], [2.89, 4.2, 29.35], [2.73, 10.4, 28.08], [0.92, 5.49, 27.65], [2.74, 12.95, 26.92], [2.59, 7.99, 26.57], [0.75, 10.54, 26.26], [2.82, 5.31, 25.71]], "relaxed_positions_A": [[0.0, 0.0, 6.81], [1.92, 1.11, 7.62], [0.0, 2.22, 8.41], [1.92, 1.11, 9.95], [3.83, 2.21, 10.74], [0.0, 19.94, 11.52], [0.0, 2.22, 13.1], [0.0, 0.0, 13.88], [1.92, 1.11, 14.66], [0.0, 0.0, 16.23], [1.92, 1.11, 17.01], [0.0, 2.22, 17.79], [1.85, 1.11, 19.35], [3.75, 2.25, 20.13], [3.72, 0.04, 20.88], [3.66, 2.32, 22.52], [3.56, 0.01, 23.15], [1.66, 0.88, 24.06], [1.92, 3.33, 6.81], [0.0, 4.43, 7.62], [1.92, 5.54, 8.41], [0.0, 4.43, 9.95], [1.92, 5.54, 10.74], [1.92, 3.32, 11.52], [1.92, 5.54, 13.1], [1.92, 3.32, 13.88], [0.0, 4.43, 14.66], [1.92, 3.32, 16.23], [3.84, 4.43, 17.01], [1.92, 5.54, 17.79], [3.8, 4.45, 19.37], [1.9, 5.52, 20.2], [1.82, 3.29, 20.95], [1.84, 5.4, 22.53], [1.74, 3.28, 23.44], [3.71, 2.1, 25.04], [0.0, 6.65, 6.81], [1.92, 7.75, 7.62], [0.0, 8.86, 8.41], [1.92, 7.75, 9.95], [3.83, 8.86, 10.74], [0.0, 6.64, 11.52], [0.0, 8.86, 13.1], [3.84, 6.65, 13.88], [1.92, 7.75, 14.66], [3.84, 6.65, 16.23], [1.92, 7.75, 17.01], [0.0, 8.86, 17.79], [1.95, 7.74, 19.37], [0.07, 8.85, 20.11], [-0.02, 6.64, 21.0], [0.23, 8.88, 22.4], [0.26, 6.78, 23.4], [2.2, 7.93, 24.08], [1.92, 9.97, 6.81], [0.0, 11.08, 7.62], [1.92, 12.19, 8.41], [0.0, 11.08, 9.95], [1.92, 12.18, 10.74], [1.92, 9.97, 11.52], [1.92, 12.19, 13.1], [1.92, 9.97, 13.88], [0.0, 11.08, 14.66], [1.92, 9.97, 16.23], [3.84, 11.08, 17.01], [1.92, 12.19, 17.79], [0.07, 11.08, 19.35], [2.0, 12.22, 20.13], [2.04, 10.01, 20.88], [2.1, 12.29, 22.52], [2.19, 9.98, 23.15], [0.25, 10.85, 24.06], [0.0, 13.3, 6.81], [1.92, 14.4, 7.62], [0.0, 15.51, 8.41], [1.92, 14.4, 9.95], [3.83, 15.51, 10.74], [0.0, 13.29, 11.52], [0.0, 15.51, 13.1], [3.84, 13.29, 13.88], [1.92, 14.4, 14.66], [3.84, 13.29, 16.23], [1.92, 14.4, 17.01], [0.0, 15.51, 17.79], [1.96, 14.42, 19.37], [0.02, 15.49, 20.2], [0.1, 13.26, 20.95], [3.91, 15.37, 22.53], [0.18, 13.26, 23.44], [2.03, 12.07, 25.04], [1.92, 16.62, 6.81], [0.0, 17.72, 7.62], [1.92, 18.83, 8.41], [0.0, 17.72, 9.95], [1.92, 18.83, 10.74], [1.92, 16.61, 11.52], [1.92, 18.83, 13.1], [1.92, 16.62, 13.88], [0.0, 17.72, 14.66], [1.92, 16.62, 16.23], [3.84, 17.72, 17.01], [1.92, 18.83, 17.79], [3.81, 17.71, 19.37], [1.85, 18.82, 20.11], [1.93, 16.61, 21.0], [1.68, 18.85, 22.4], [1.65, 16.75, 23.4], [3.56, 17.9, 24.07], [0.95, 18.6, 38.97], [0.95, 2.33, 38.97], [2.87, 16.74, 39.24], [2.87, 14.16, 39.24], [2.87, 0.49, 38.1], [0.95, 15.45, 37.63], [2.87, 2.97, 36.7], [2.87, 17.96, 36.7], [0.95, 0.5, 35.99], [2.87, 15.45, 35.57], [0.96, 13.74, 34.25], [0.95, 17.16, 34.25], [2.87, 1.79, 34.25], [2.87, 19.14, 34.25], [2.87, 15.45, 32.96], [0.95, 0.5, 32.54], [2.87, 17.94, 31.77], [2.88, 2.99, 31.77], [0.95, 15.45, 30.99], [2.9, 0.49, 30.59], [1.03, 18.72, 29.26], [1.01, 2.2, 29.29], [2.93, 16.78, 29.23], [2.85, 14.15, 29.31], [3.0, 0.44, 28.01], [0.97, 15.42, 27.61], [3.02, 2.96, 26.88], [3.14, 17.95, 26.56], [1.13, 0.59, 26.17], [2.9, 15.3, 25.64], [0.95, 8.63, 38.97], [0.95, 12.3, 38.97], [2.87, 6.77, 39.24], [2.87, 4.19, 39.24], [2.87, 10.46, 38.1], [0.95, 5.48, 37.63], [2.87, 12.94, 36.7], [2.87, 7.99, 36.7], [0.95, 10.47, 35.99], [2.87, 5.48, 35.57], [0.96, 3.77, 34.25], [0.95, 7.19, 34.25], [2.87, 11.76, 34.25], [2.87, 9.17, 34.25], [2.87, 5.48, 32.96], [0.95, 10.47, 32.54], [2.87, 7.97, 31.77], [2.88, 12.96, 31.77], [0.95, 5.48, 30.99], [2.85, 10.46, 30.59], [0.88, 8.75, 29.26], [0.9, 12.17, 29.29], [2.82, 6.81, 29.22], [2.9, 4.18, 29.31], [2.74, 10.41, 28.01], [0.94, 5.45, 27.61], [2.72, 12.93, 26.88], [2.61, 7.98, 26.56], [0.78, 10.56, 26.17], [2.84, 5.32, 25.64]], "largest_force_eV_per_A": 0.033}, "notes_on_the_results": {"warnings": ["The joined cell has rearranged, moving an atom of F in CaF₂ by 2.5 Å, and another search could end elsewhere."]}, "run_times": ["structure search with the learned potential PET-MAD and D3 (168 atoms): 311 s on 16 vCPUs (AMD EPYC).", "r²SCAN+rVV10 potentials and edges of a bulk crystal in our DFT code (3 atoms): 9 s on 16 vCPUs (Intel Xeon).", "HSE06 band edges of a bulk crystal in our DFT code (3 atoms): 5 s on 16 vCPUs (Intel Xeon).", "r²SCAN+rVV10 relaxation of a slab in our DFT code, 7 runs (60 to 168 atoms): 117 to 2,319 s each on 16 vCPUs (Intel Xeon).", "r²SCAN+rVV10 single point of a slab in our DFT code, 3 runs (168 atoms): 265 to 390 s each on 60 vCPUs (AMD EPYC, Intel Xeon).", "r²SCAN+rVV10 single point of a slab in our DFT code, 4 runs (60 to 108 atoms): 62 to 173 s each on 16 vCPUs (AMD EPYC, Intel Xeon)."]}